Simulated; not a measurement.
{"property": "segregation of a dopant, solute or vacancy to a planar fault", "host": "Au", "host_structure": "fcc", "fault": "top of the slip by 1/6[1 1 -2] on (1 1 1)", "guest": "Cr on a site of Au", "series": ["Guests on sites of Au at the top of the slip by 1/6[1 1 -2] on (1 1 1) in fcc Au"], "definition": "A segregation energy is that of the cell with the guest at a site, less that with it at the reference, 10.8 Å from the fault's middle. A negative one means that the fault binds the guest. The crystal has slipped by 0.55 of the vector, where its energy is highest, so a negative one lowers the barrier to slip.", "method": "r²SCAN in our DFT code, with plane waves and PAW, in a fixed periodic cell of 108 sites, in which the faults lie 22 Å apart and the guest 10.1 Å from its images. The learned potential PET-MAD, which knows no charge, relaxed 15 starts, with the guest or its neighbours pushed off each site. r²SCAN relaxed every atom, from each ideal site, keeping each start's symmetry, with each atomic plane's centre held sideways. The plane waves faded out smoothly about a cutoff of 480 eV, with Gaussian smearing of 0.2 eV, and energies are taken to zero width. It was relaxed on 4×4×1 k-points, and its energy is on 6×6×2. Our DFT code's search for lower electronic states ran on each final structure, on the coarser mesh, and included magnetic ones. PBEsol and RPBE repeated the main sites as single points on r²SCAN's structures, at 390 and 390 eV. The structures were scaled by 0.990 for PBEsol and 1.018 for RPBE, which brings the pure host to that functional's own volume. As one of a random few per cent, r²SCAN's single points were repeated in VASP 6.6.1, at 520 eV and from our DFT code's moments, on the coarser mesh and with our DFT code's change to the finer one added. There is no spin–orbit coupling, and no vibration or temperature. Neighbours are listed out to 3.56 Å, or to 1.22 times the nearest one's distance if that is more.", "known_errors": "These segregation energies haven't been checked against measurements. Wider or longer cells, or denser k-meshes, moved the energies of ten substitutional solutes in nonmagnetic elemental metals by 0.005 eV (5%) on average, and at most by 0.02. Larger cells weren't tried in compounds. A search with three times the starts and no symmetry changed one of 13 cases drawn at random, none of them an interstitial, by over 0.01 eV. That was Ni in TiN, by 0.06, which can leave its site in several directions. A metal's expansion is an estimate, corrected by the finer mesh's stress and a guessed stiffness, and can differ by 0.05 Å from its relaxed structure's.", "segregation_energy_on_the_site_nearest_the_fault's_middle_eV": {"r2SCAN": 0.067, "PBEsol": 0.079, "RPBE": 0.061, "r2SCAN in VASP": 0.068}, "agreement": "The methods agree on the sign. They span 0.018, or 26% of their mean size.", "lowest_site_near_the_fault": {"height_ang": -6.0, "segregation_energy_eV": {"r2SCAN": 0.002, "PBEsol": 0.003, "RPBE": 0.002, "r2SCAN in VASP": 0.002}}, "sites": [{"height_ang": -1.23, "segregation_energy_eV": {"r2SCAN": 0.067, "PBEsol": 0.079, "RPBE": 0.061, "r2SCAN in VASP": 0.068}, "r2SCAN": {"without_the_guest": {"neighbours_ang": "2 Au at 2.857, 6 Au at 2.916, 3 Au at 2.924, 1 Au at 3.462", "bader_charge_e": 0.0}, "neighbours_ang": "2 Au at 2.825, 2 Au at 2.882, 4 Au at 2.888, 3 Au at 2.897, 1 Au at 3.436", "move_off_the_site_ang": 0.01, "bader_charge_e": 1.02, "moment_muB": 3.86, "segregation_on_the_coarser_mesh_eV": 0.053}}, {"height_ang": -3.62, "segregation_energy_eV": {"r2SCAN": 0.006, "PBEsol": 0.009, "RPBE": 0.005, "r2SCAN in VASP": 0.006}, "r2SCAN": {"without_the_guest": {"neighbours_ang": "9 Au at 2.916, 3 Au at 2.924", "bader_charge_e": 0.0}, "neighbours_ang": "4 Au at 2.884, 8 Au at 2.890", "move_off_the_site_ang": 0.01, "bader_charge_e": 1.03, "moment_muB": 3.84, "segregation_on_the_coarser_mesh_eV": -0.002}}, {"height_ang": -6.0, "segregation_energy_eV": {"r2SCAN": 0.002, "PBEsol": 0.003, "RPBE": 0.002, "r2SCAN in VASP": 0.002}, "r2SCAN": {"without_the_guest": {"neighbours_ang": "12 Au at 2.916", "bader_charge_e": 0.0}, "neighbours_ang": "12 Au at 2.886", "move_off_the_site_ang": 0.0, "bader_charge_e": 1.03, "moment_muB": 3.84, "segregation_on_the_coarser_mesh_eV": 0.001}}, {"height_ang": -8.38, "segregation_energy_eV": {"r2SCAN": 0.001}, "r2SCAN": {"without_the_guest": {"neighbours_ang": "12 Au at 2.916", "bader_charge_e": 0.0}, "neighbours_ang": "12 Au at 2.886", "move_off_the_site_ang": 0.0, "bader_charge_e": 1.03, "moment_muB": 3.84, "segregation_on_the_coarser_mesh_eV": -0.001}}, {"height_ang": -10.76, "role": "the reference", "stands_at_eV": 0.0, "r2SCAN": {"without_the_guest": {"neighbours_ang": "12 Au at 2.917", "bader_charge_e": 0.0}, "neighbours_ang": "12 Au at 2.886", "move_off_the_site_ang": 0.0, "bader_charge_e": 1.03, "moment_muB": 3.84}}], "change_in_the_fault's_energy_for_each_percent_of_those_sites_mJ_per_m2": {"about": "It's an estimate for dilute guests spread at random, with no segregation. One part sums the energies on the 6 atomic planes of Au nearest the fault, and is uncertain by about 0.7, from the reference alone. The other is from the fault's own stress, as each per cent changes the lattice by −0.035%, taken as alike along all axes.", "r2SCAN": 2.4, "its_parts": {"from_the_sites": 3.3, "from_the_lattice": -0.9}}, "relaxation_volume_at_the_reference_from_the_cell's_pressure_r2SCAN_ang3": -1.8, "clean_fault_r2SCAN": {"energy_mJ_per_m2": 76.1, "expansion_along_the_normal_ang": 0.09, "volume_for_each_site_ang3": 17.62}, "perfect_crystal_r2SCAN": {"space_group": "Fm-3m (225)", "unstrained_cell_to_which_the_indices_refer": {"a_ang": 4.124, "b_ang": 4.124, "c_ang": 4.124, "alpha": 90.0, "beta": 90.0, "gamma": 90.0}, "bulk_modulus_at_fixed_shape_and_sites_GPa": 154}, "structures_r2SCAN": {"about": "The atoms are those nearest the guest, in Å from it, with z along the fault's normal.", "cell_ang": [[8.749, -5.051, 0.0], [0.0, 10.103, 0.0], [0.802, 0.463, 21.524]], "at_a_height_of_-1.23_ang": ["Cr 0.000 0.000 0.000", "Au 0.796 -1.214 2.424", "Au -0.653 1.296 2.424", "Au 1.441 -2.496 -0.005", "Au -1.442 2.496 -0.005", "Au 1.442 2.502 -0.009", "Au 2.888 -0.002 -0.009", "Au -1.441 -2.504 -0.009", "Au -2.889 0.004 -0.009", "Au -1.443 -0.833 -2.365", "Au 1.443 -0.833 -2.371", "Au 0.000 1.667 -2.371", "Au -2.100 -1.213 2.434", "Au 2.246 1.297 2.436", "Au 0.000 -3.369 -2.395", "Au -2.918 1.685 -2.395", "Au 2.918 1.685 -2.397", "Au -0.656 -3.748 2.446", "Au -3.573 1.306 2.446", "Au 3.719 -1.222 2.446", "Au 0.801 3.832 2.446", "Au -0.653 -0.377 4.832", "Au 2.259 -3.746 2.442", "Au -2.115 3.830 2.442", "Au 4.374 2.525 -0.007", "Au -0.001 5.051 -0.006", "Au 4.374 -2.526 -0.006", "Au 2.915 -3.365 -2.392", "Au -1.457 4.207 -2.392", "Au -4.375 -0.843 -2.393"], "at_the_reference": ["Cr 0.000 0.000 0.000", "Au 1.443 -2.499 0.000", "Au -1.443 2.499 0.000", "Au 1.444 0.834 2.356", "Au 1.443 2.499 0.000", "Au 2.886 0.000 0.000", "Au -1.444 -0.834 -2.356", "Au 0.000 -1.667 2.356", "Au 1.444 -0.833 -2.356", "Au -1.443 -2.499 0.000", "Au -1.444 0.833 2.356", "Au 0.000 1.667 -2.356", "Au -2.886 0.000 0.000", "Au 0.000 -3.370 -2.382", "Au 2.919 -1.685 2.382", "Au -2.919 1.685 -2.382", "Au 0.000 3.370 2.382", "Au 2.919 1.685 -2.383", "Au -2.919 -1.685 2.383", "Au 1.456 0.841 -4.757", "Au -1.456 -0.841 4.757", "Au 1.457 -0.841 4.756", "Au 0.000 -1.682 -4.756", "Au 0.000 1.682 4.756", "Au -1.457 0.841 -4.756", "Au 2.915 3.366 2.377", "Au -4.372 -0.842 -2.377", "Au 4.372 0.842 2.377", "Au -2.915 -3.366 -2.377", "Au 1.457 -4.207 2.377"]}, "run_times": ["r²SCAN relaxation of the perfect crystal, in our DFT code (1 atoms): 12 s on 8 vCPUs (AMD EPYC).", "r²SCAN single points of the perfect crystal, in our DFT code (9 atoms): 137 s on 8 vCPUs (AMD EPYC).", "r²SCAN relaxations and single points along a slip, in our DFT code, 2 runs (9 atoms): 99 to 1,285 s each on 16 vCPUs (AMD EPYC).", "a search of a guest's sites and forms on the learned potential PET-MAD (108 atoms): 35 s on 16 vCPUs (Intel Xeon).", "r²SCAN runs of the wide cell without a guest, in our DFT code, 2 runs (108 atoms): 250 to 742 s each on 16 vCPUs (AMD EPYC, Intel Xeon).", "r²SCAN relaxation and single point of a guest at one site, in our DFT code, 5 runs (108 atoms): 1,658 to 3,222 s each on 16 vCPUs (AMD EPYC, AMD EPYC 9755, Intel Xeon 6975P-C, Intel Xeon Platinum 8259CL, Intel Xeon Platinum 8488C).", "PBEsol search for the perfect crystal's volume, in our DFT code (1 atoms): 5 s on 8 vCPUs (AMD EPYC).", "PBEsol single points on r²SCAN's structures, in our DFT code, 4 runs (108 atoms): 391 to 982 s each on 16 vCPUs (AMD EPYC).", "RPBE search for the perfect crystal's volume, in our DFT code (1 atoms): 5 s on 8 vCPUs (AMD EPYC).", "RPBE single points on r²SCAN's structures, in our DFT code, 4 runs (108 atoms): 617 to 2,073 s each on 16 vCPUs (AMD EPYC, Intel Xeon)."]}